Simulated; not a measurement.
{"material": "Pm-3m VRh₃(100) on I-42d MgGeAs₂(001)", "family": "metals on semiconductors and insulators", "design": {"substrate": "MgGeAs2", "film": "VRh3", "fit": 1}, "method": "One abrupt interface between two stoichiometric slabs in vacuum, at 0 K, with the film strained to the substrate. Indices are on the axes of each space group's standard setting. Each crystal was relaxed beforehand in r²SCAN+rVV10 in VASP. The learned potential PET-MAD ranked its faces and endings, and with D3 chose the arrangement, and but for magnetic metals and some other magnets set the film's thinning and inner displacements and each slab's far face, which DFT holds as they are. r²SCAN+rVV10 in our DFT code (PAW, 480 eV, dipole correction) relaxed up to 6 Å on each side of the interface, and the same atoms of each slab alone, for up to three pairs of endings. The values are those of the pair with the highest work of separation less the cost of its two cuts, which is the potential's less what the bare slabs gain in DFT. Band edges are those of the unstrained bulk crystals in HSE06, plus any spin–orbit shift from r²SCAN in VASP, lined up by the atoms' potentials in each slab's middle, and followed to the interface along any field there.", "check_against_measurements": {"summary": "The barriers were compared with published measurements on 249 pairs, whatever face was measured and with a pair's two barriers related by its measured gap, and were 0.45 eV off for electrons and 0.53 for holes (root mean square), with the largest misses on wide gaps. Their differences between two substrates under one metal beat predicting none, though for electrons only narrowly without the gaps of over 5 eV, but those between two metals on one substrate didn't: they were 0.44 eV off against 0.38, though 70% of those measured at 0.2 eV or more had the right sign. The works were compared with those of 62 pairs, mostly from liquid drops on ceramics or glass and then raised by 28% (the median by which the solid metals' calculated surface energies exceed their liquids' measured surface tensions), and were 0.76 J/m² too high on average, most of all on nitrides, SiC and diamond, and their differences were worse than predicting none (1.04 against 0.54 J/m²). The dipole is unchecked. Where two metals' barriers were calculated to differ by 0.65 eV or more, the measured difference was typically a third of that, so a ranking of metals is the calculation's, and may not hold in real contacts. The 25 electron barriers that were calculated at 0.6 eV or less, with 1.5 eV or more for holes, were 0.5 eV too low on average. About a fifth of the library was added after this comparison: most of its magnets, ordered alloys and semimetals, every crystal of over 24 atoms, and those with Pr, Nd or a noble gas. Eleven electron barriers with those metals, seven of them Cr's, were then 0.77 eV off, or 0.43 without Cr on BN, which was 2.2 eV too low. Three more were stopped unfinished.", "properties": {"electron barrier": {"bar": "missed, with an error in a change of substrate of 0.63 eV, against a bar of 0.40 and 1.31 for predicting no change", "least_change_taken_as_resolved": "0.65 eV"}, "hole barrier": {"bar": "missed, with an error in a change of substrate of 0.80 eV, against a bar of 0.40 and 1.71 for predicting no change", "least_change_taken_as_resolved": "0.8 eV"}}, "failed": {"a barrier's change between two metals on one substrate": "an error of 0.44 eV, against a bar of 0.40 and 0.38 for predicting no change", "work of separation": "an error in a change of 1.04 J/m², against a bar of 0.45 and 0.54 for predicting no change"}}, "known_limit": "Against measurements of liquid metals on crystals with a gap, this method's works of separation did worse than predicting no change. They are those of ideal, clean faces, and can be many times the measured ones, above all on diamond, SiC and nitrides. Our DFT code often warns that a k-mesh, which is shifted off Γ, lacks the crystal's symmetry. For 107 bulk crystals with that warning, the HSE06 gaps were within 0.1 eV of VASP's. Its effect on the slabs is untested.", "warnings": ["Nothing tests how far the two crystals would react in time, or whether this interface could be grown. Other faces, endings or oxygen contents can give very different values."], "caution": "Some of these results are doubtful; see the notes after them.", "substrate": {"formula": "MgGeAs2", "space_group": "I-42d", "lattice_lengths_A": [5.944, 5.944, 11.071], "face": "(001)", "cells_in_the_ending": 1, "outer_planes_before_relaxing": "As, MgGe at 1.4 Å, As₂ at 2.8 Å (the cut goes through a plane of As₂, and leaves it partly filled, with As)", "on_the_relaxed_bare_face": "each element's outermost atom lies at a depth of 0.0 Å for As, 0.8 Å for Ge and 1.0 Å for Mg", "hse06_gap_eV": 1.51, "r2scan_rvv10_gap_without_spin_orbit_coupling_eV": 1.25, "spin_orbit_coupling_included": true, "bare_ionisation_energy_eV": 4.98, "bare_electron_affinity_eV": 3.46}, "film": {"formula": "VRh3", "space_group": "Pm-3m", "lattice_lengths_A": [3.769, 3.769, 3.769], "face": "(100)", "cells_in_the_ending": 1, "outer_planes_before_relaxing": "VRh, Rh₂ at 1.9 Å", "on_the_relaxed_bare_face": "each element's outermost atom lies at a depth of 0.0 Å for Rh and 0.2 Å for V", "note": "The lattice lengths are the unstrained crystal's, and the bare levels the strained film's.", "bare_work_function_eV": 5.03}, "fit": "5 cells of VRh₃(100) on 2 of MgGeAs₂(001), with [02-1] along [110], in 70.7 Å² and 144 atoms; the film is strained by −0.3% and −0.3% in the plane and +0.3% along its normal", "values": {"electron_barrier_eV": 1.11, "hole_barrier_eV": 0.4, "work_of_separation_J_per_m2": 3.14, "shortest_distance_across_A": 2.45, "interface_dipole_eV": 0.46}, "standard_errors": {"work_of_separation_J_per_m2": 0.04, "electron_barrier_eV": 0.04, "hole_barrier_eV": 0.04, "interface_dipole_eV": 0.13, "shortest_distance_across_A": 0.02}, "definitions": {"electron_barrier_eV": "The substrate's conduction edge less the Fermi level.", "hole_barrier_eV": "The Fermi level less the substrate's valence edge.", "work_of_separation_J_per_m2": "The energy to part the interface into two relaxed slabs, with the film still strained.", "shortest_distance_across_A": "The shortest distance between an atom of the substrate and one of the film.", "interface_dipole_eV": "How far joining raises the film's levels against the substrate's, from where a common vacuum level puts them.", "standard_errors": "Rough allowances for tied endings, a field in a slab, charge in r²SCAN's bands or a semimetal's gap on the k-mesh. They aren't statistical, and leave out the method's own error."}, "search": ["the learned potential PET-MAD, with D3's dispersion, relaxed 32 placings of 2 pairs of endings, and has a work of separation of 3.24 J/m² for this one", "MgGeAs₂ ends, before relaxing and in one cell of its face, in As, MgGe at 1.4 Å, As₂ at 2.8 Å (the cut goes through a plane of As₂, and leaves it partly filled, with As)", "VRh₃ ends, before relaxing and in one cell of its face, in VRh, Rh₂ at 1.9 Å"], "other_endings": ["in the same DFT with VRh₃ ending in Rh₂, VRh at 1.9 Å, which ranks 0.07 J/m² behind: electron barrier 1.02 eV, hole barrier 0.49 eV, dipole +0.20 eV and work of separation 3.07 J/m², with a bare work function of 4.69 eV for VRh₃ and Rh–As nearest across (its joined cell's furthest atom, of As, moved 1.02 Å; less sure, for a rearranged bare slab)", "another pair of endings ties with the first, in this ranking or in the potential's alone, so its values could have come first"], "bonding": "shortest distance across 2.45 Å (Rh–As, the film's atom first); contacts within 1.17 times their covalent radii and 0.7 Å of both atoms' shortest: Rh–As 5.7 per nm² at 2.45–2.51 Å, Rh–Ge 2.8 per nm² at 2.47–2.49 Å, V–As 5.7 per nm² at 2.49–2.72 Å, V–Ge 2.8 per nm² at 2.58–2.61 Å, Rh–Mg 5.7 per nm² at 2.77–3.00 Å, V–Mg 5.7 per nm² at 2.91–3.10 Å", "structure": {"cell_A": [[5.944, 5.944, 0.0], [-5.944, 5.944, 0.0], [0.0, 0.0, 50.4]], "symbols": "As Mg Ge As As Mg Ge As As Mg Ge As As Mg Ge As As Mg Ge As As Mg Ge As As Mg Ge As As Mg Ge As As Mg Ge As As Mg Ge As As Mg Ge As As Mg Ge As As Mg Ge As As Mg Ge As As Mg Ge As As Mg Ge As Rh Rh V Rh Rh Rh V Rh Rh Rh V Rh Rh Rh V Rh Rh Rh V Rh Rh Rh V Rh Rh Rh V Rh Rh Rh V Rh Rh Rh V Rh Rh Rh V Rh Rh Rh V Rh Rh Rh V Rh Rh Rh V Rh Rh Rh V Rh Rh Rh V Rh Rh Rh V Rh Rh Rh V Rh Rh Rh V Rh Rh Rh V Rh Rh Rh V Rh", "substrate_atoms": 64, "positions_from_the_learned_potential_A": [[3.68, 4.07, 7.19], [-0.21, 3.31, 8.53], [-2.63, 5.51, 8.9], [1.44, 4.6, 10.08], [-1.4, 7.3, 9.97], [-2.97, 8.87, 11.41], [0.0, 0.03, 11.48], [1.34, 1.49, 12.84], [-1.34, 10.4, 12.84], [-2.97, 5.94, 14.22], [0.0, 2.97, 14.22], [-1.49, 7.58, 15.6], [1.49, 4.31, 15.6], [0.0, 0.0, 16.99], [2.97, 2.97, 16.99], [4.31, 4.46, 18.37], [-4.31, 7.43, 18.37], [0.0, 2.97, 19.76], [-2.97, 5.94, 19.76], [1.49, 4.61, 21.14], [-1.49, 7.28, 21.14], [2.97, 2.97, 22.52], [0.0, 0.0, 22.52], [1.36, 1.48, 23.85], [-1.33, 10.41, 23.95], [-3.05, 5.97, 25.3], [0.06, 2.92, 25.27], [-1.62, 7.69, 26.64], [1.39, 4.41, 26.67], [5.32, 5.56, 27.97], [3.27, 3.53, 28.05], [-4.22, 6.89, 28.59], [-2.26, 4.07, 7.19], [-0.21, 9.25, 8.53], [3.32, 5.51, 8.9], [-4.51, 4.6, 10.08], [4.55, 7.3, 9.97], [2.98, 8.87, 11.41], [0.0, 5.97, 11.48], [1.34, 7.43, 12.84], [-1.34, 4.46, 12.84], [2.97, 5.94, 14.22], [0.0, 8.92, 14.22], [-1.49, 1.63, 15.6], [1.49, 10.26, 15.6], [0.0, 5.94, 16.99], [-2.97, 2.97, 16.99], [-1.63, 4.46, 18.37], [1.63, 7.43, 18.37], [0.0, 8.92, 19.76], [2.97, 5.94, 19.76], [-4.46, 4.61, 21.14], [4.46, 7.28, 21.14], [-2.97, 2.97, 22.52], [0.0, 5.94, 22.52], [1.33, 7.45, 23.84], [-1.33, 4.46, 23.95], [2.89, 5.98, 25.24], [0.02, 8.86, 25.29], [-1.54, 1.67, 26.58], [1.41, 10.29, 26.7], [-0.59, 5.67, 27.94], [-2.68, 3.29, 28.02], [1.78, 7.02, 28.59], [-4.31, 6.87, 43.21], [5.2, 5.68, 43.21], [-0.14, 1.52, 41.52], [-4.91, 5.09, 41.43], [-4.31, 6.87, 39.55], [5.2, 5.68, 39.55], [-0.15, 1.52, 37.7], [-4.9, 5.09, 37.7], [-4.31, 6.87, 35.81], [5.2, 5.68, 35.81], [-0.14, 1.52, 34.0], [-4.9, 5.08, 33.94], [-4.34, 6.88, 32.02], [5.21, 5.69, 32.05], [-0.17, 1.54, 30.25], [-4.96, 5.08, 30.16], [-0.74, 5.68, 43.21], [-3.12, 4.5, 43.21], [-2.52, 6.28, 41.52], [-1.34, 3.9, 41.43], [-0.74, 5.68, 39.55], [-3.12, 4.49, 39.55], [-2.53, 6.28, 37.7], [-1.34, 3.9, 37.7], [-0.74, 5.68, 35.81], [-3.12, 4.49, 35.81], [-2.53, 6.28, 33.99], [-1.33, 3.89, 33.92], [-0.7, 5.67, 32.06], [-3.11, 4.53, 32.06], [-2.52, 6.25, 30.29], [-1.41, 4.04, 30.01], [0.45, 9.25, 43.21], [-1.93, 8.06, 43.21], [-1.33, 9.84, 41.52], [-0.15, 7.47, 41.43], [0.44, 9.25, 39.55], [-1.93, 8.06, 39.55], [-1.34, 9.84, 37.7], [-0.15, 7.47, 37.7], [0.45, 9.25, 35.81], [-1.93, 8.06, 35.81], [-1.34, 9.84, 34.0], [-0.15, 7.47, 33.93], [0.43, 9.24, 32.04], [-1.93, 8.04, 32.03], [-1.36, 9.86, 30.28], [-0.14, 7.41, 30.12], [-1.93, 2.12, 43.21], [1.64, 6.87, 43.21], [2.23, 8.66, 41.52], [3.42, 6.28, 41.43], [-1.93, 2.12, 39.55], [1.63, 6.87, 39.55], [2.23, 8.66, 37.7], [3.42, 6.28, 37.7], [-1.93, 2.12, 35.81], [1.63, 6.87, 35.81], [2.24, 8.65, 33.99], [3.42, 6.3, 33.93], [-1.94, 2.14, 32.0], [1.64, 6.86, 32.03], [2.22, 8.69, 30.36], [3.5, 6.23, 30.14], [2.83, 4.49, 43.21], [0.45, 3.31, 43.21], [1.04, 5.09, 41.52], [2.23, 2.71, 41.43], [2.82, 4.49, 39.55], [0.44, 3.3, 39.55], [1.04, 5.09, 37.7], [2.23, 2.71, 37.7], [2.82, 4.49, 35.81], [0.45, 3.31, 35.81], [1.03, 5.09, 33.99], [2.21, 2.71, 33.92], [2.83, 4.5, 32.06], [0.42, 3.3, 31.98], [1.06, 5.03, 30.29], [2.27, 2.74, 30.14]], "relaxed_positions_A": [[3.68, 4.07, 7.19], [-0.21, 3.31, 8.53], [-2.63, 5.51, 8.9], [1.44, 4.6, 10.08], [-1.4, 7.3, 9.97], [-2.97, 8.87, 11.41], [0.0, 0.03, 11.48], [1.34, 1.49, 12.84], [-1.34, 10.4, 12.84], [-2.97, 5.94, 14.22], [0.0, 2.97, 14.22], [-1.49, 7.58, 15.6], [1.49, 4.31, 15.6], [0.0, 0.0, 16.99], [2.97, 2.97, 16.99], [4.31, 4.46, 18.37], [-4.31, 7.43, 18.37], [0.0, 2.97, 19.76], [-2.97, 5.94, 19.76], [1.49, 4.61, 21.14], [-1.49, 7.28, 21.14], [2.97, 2.97, 22.52], [0.0, 0.0, 22.52], [1.37, 1.48, 23.85], [-1.32, 10.39, 23.95], [-3.03, 5.95, 25.27], [0.1, 2.95, 25.3], [-1.63, 7.67, 26.63], [1.43, 4.43, 26.74], [5.32, 5.52, 27.98], [3.3, 3.46, 28.1], [-4.24, 6.89, 28.61], [-2.26, 4.07, 7.19], [-0.21, 9.25, 8.53], [3.32, 5.51, 8.9], [-4.51, 4.6, 10.08], [4.55, 7.3, 9.97], [2.98, 8.87, 11.41], [0.0, 5.97, 11.48], [1.34, 7.43, 12.84], [-1.34, 4.46, 12.84], [2.97, 5.94, 14.22], [0.0, 8.92, 14.22], [-1.49, 1.63, 15.6], [1.49, 10.26, 15.6], [0.0, 5.94, 16.99], [-2.97, 2.97, 16.99], [-1.63, 4.46, 18.37], [1.63, 7.43, 18.37], [0.0, 8.92, 19.76], [2.97, 5.94, 19.76], [-4.46, 4.61, 21.14], [4.46, 7.28, 21.14], [-2.97, 2.97, 22.52], [0.0, 5.94, 22.52], [1.35, 7.44, 23.85], [-1.31, 4.44, 23.95], [2.92, 5.98, 25.26], [0.04, 8.85, 25.3], [-1.49, 1.67, 26.61], [1.45, 10.29, 26.71], [-0.62, 5.65, 27.98], [-2.68, 3.24, 28.05], [1.76, 7.03, 28.61], [-4.32, 6.88, 43.25], [5.19, 5.7, 43.25], [-0.16, 1.53, 41.56], [-4.92, 5.1, 41.47], [-4.33, 6.88, 39.58], [5.18, 5.69, 39.58], [-0.17, 1.53, 37.74], [-4.92, 5.1, 37.74], [-4.33, 6.88, 35.85], [5.18, 5.69, 35.85], [-0.17, 1.53, 34.02], [-4.91, 5.1, 33.97], [-4.34, 6.89, 32.05], [5.19, 5.7, 32.08], [-0.21, 1.59, 30.25], [-4.97, 5.1, 30.21], [-0.76, 5.69, 43.25], [-3.14, 4.51, 43.25], [-2.54, 6.29, 41.56], [-1.36, 3.91, 41.47], [-0.76, 5.69, 39.58], [-3.14, 4.5, 39.58], [-2.54, 6.29, 37.74], [-1.36, 3.91, 37.74], [-0.76, 5.69, 35.85], [-3.14, 4.5, 35.85], [-2.54, 6.29, 34.01], [-1.35, 3.91, 33.96], [-0.73, 5.68, 32.04], [-3.12, 4.54, 32.07], [-2.54, 6.26, 30.34], [-1.41, 3.97, 30.06], [0.43, 9.26, 43.25], [-1.95, 8.07, 43.25], [-1.35, 9.85, 41.56], [-0.17, 7.48, 41.47], [0.43, 9.26, 39.58], [-1.95, 8.07, 39.58], [-1.36, 9.85, 37.74], [-0.17, 7.48, 37.74], [0.43, 9.26, 35.85], [-1.95, 8.07, 35.85], [-1.35, 9.86, 34.02], [-0.17, 7.47, 33.96], [0.41, 9.25, 32.07], [-1.94, 8.05, 32.05], [-1.39, 9.87, 30.3], [-0.12, 7.48, 30.15], [-1.95, 2.13, 43.25], [1.62, 6.88, 43.25], [2.22, 8.67, 41.56], [3.4, 6.29, 41.47], [-1.95, 2.13, 39.58], [1.62, 6.88, 39.58], [2.21, 8.67, 37.74], [3.4, 6.29, 37.74], [-1.95, 2.13, 35.85], [1.62, 6.88, 35.85], [2.21, 8.66, 34.02], [3.4, 6.3, 33.96], [-1.95, 2.14, 32.04], [1.61, 6.87, 32.05], [2.22, 8.71, 30.39], [3.45, 6.25, 30.21], [2.81, 4.5, 43.25], [0.43, 3.32, 43.25], [1.03, 5.1, 41.56], [2.21, 2.72, 41.47], [2.8, 4.5, 39.58], [0.43, 3.32, 39.58], [1.02, 5.1, 37.74], [2.21, 2.72, 37.74], [2.81, 4.5, 35.85], [0.43, 3.32, 35.85], [1.02, 5.1, 34.01], [2.2, 2.72, 33.96], [2.81, 4.5, 32.07], [0.41, 3.31, 32.01], [1.06, 5.02, 30.29], [2.24, 2.73, 30.2]], "largest_force_eV_per_A": 0.042}, "notes_on_the_results": {"warnings": ["MgGeAs₂'s bare levels, and so the dipole, are those of its partly filled plane, and may be far from a real surface's. So may the line-up, where the crystals hardly bond.", "Alone, the slab of MgGeAs₂ has rearranged, moving an atom of As by 2.1 Å. Its bare levels are that slab's, and the work is measured against it."]}, "run_times": ["structure search with the learned potential PET-MAD and D3 (144 atoms): 334 s on 16 vCPUs (AMD EPYC).", "r²SCAN+rVV10 potentials and edges of a bulk crystal in our DFT code (8 atoms): 6 s on 16 vCPUs (AMD EPYC).", "HSE06 band edges of a bulk crystal in our DFT code (8 atoms): 21 s on 16 vCPUs (AMD EPYC).", "r²SCAN+rVV10 relaxation of a slab in our DFT code, 5 runs (64 to 144 atoms): 78 to 610 s each on 16 vCPUs (Intel Xeon).", "r²SCAN+rVV10 single point of a slab in our DFT code, 2 runs (144 atoms): 364 to 415 s each on 60 vCPUs (Intel Xeon).", "r²SCAN+rVV10 single point of a slab in our DFT code, 3 runs (64 to 80 atoms): 123 to 201 s each on 16 vCPUs (Intel Xeon)."]}